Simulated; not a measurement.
{"property": "nucleation of a metal on a surface: a small cluster, flat against heaped", "metal": "Cu", "atoms": 2, "substrate": "monolayer 1T-PtSe₂", "series": ["Cu clusters on monolayer 1T-PtSe₂, by the number of atoms", "Clusters of 2 atoms on monolayer 1T-PtSe₂, by the metal", "Clusters of 2 Cu atoms, by the substrate"], "slab": "It's one free-standing layer. Its cell has 48 atoms.", "method": "Plane-wave PAW DFT, with a dipole correction, a 2×2 k-mesh and 0.03 eV of Gaussian smearing, from which the energies are extrapolated to none. r²SCAN+rVV10 (cutoff 570 eV) chose the structures. PBEsol (420 eV) and rev-vdW-DF2 (420 eV) relaxed those again wherever they give a value, with no wider search. Each of these has its own lattice constant. HSE06+D3(BJ) (420 eV) gives single points on r²SCAN+rVV10's structures. In the DFT code each final energy had a search for lower electronic states with collinear spins, which doesn't try every magnetic order. There is no spin–orbit, zero-point or thermal term, and no vibrations were calculated. The free atom is in each method's lowest state, which needn't be the real atom's.", "search": "The learned potentials PET-MAD-S v1.6.0 and PET-OMat-S v1.0.0 (with D3) and a third one relaxed 350 random, grown and altered starts, and any that split or came within 4.3 Å of its periodic image was dropped. r²SCAN+rVV10 at 450 eV on a 1×1 k-mesh shifted off Γ began to relax 12 of their low structures, and went on with 7, of which 3 had the full settings. A potential also chose some of the relaxations' steps, but every structure here ends on DFT's own forces (at most 0.06 eV/Å, or 0.08 in the other relaxed methods).", "definitions": "A cluster is heaped if an atom sits on top of others, or stands over 1.2 Å above one and clearly further from the slab, so an upright one counts. Any other is called flat, and can be tilted, puckered or even three-dimensional. Either may be a saddle. One under which a bond of the slab has parted counts apart, as reacted. Reactions, alloying and defects weren't searched for. But for their difference, the energies are of the lower of flat and heaped, and a positive binding is a gain.", "known_errors": "This method missed our own marks against measurements. In r²SCAN+rVV10, dimers' binding on metals had a median error of 47% (0.09 eV; always guessing the measured median gives 34%), too strong in 6 of 14, with the right sign in 10 of 11 changes over 0.1 eV. Lone atoms' binding, nearly all on metals, had a median error of 26% (0.53 eV; always guessing the measured median gives 15%), too strong in 21 of 26, with the right sign in 48 of 62 changes over 0.1 eV. Whether the flat cluster of six is the lower gave the observed wetting in 50 of 59 pairs, and wrongly said 'wets' in 9 and 'does not wet' in 0, while guessing that metals alone are wetted gets 50. No nitride, silica or passivated face was among these. A search of twice the effort from another seed, on 25 random pairs of this sort, ended over 0.1 eV lower for 8 of 129 structures and as much higher for 1 (by at most 1.2 eV, or 11% of that one's binding against free atoms). It found 6 forms that the first hadn't, and missed 3. With a denser mesh (and a metal one layer thicker) or a wider sheet, the binding per atom of 12 clusters of four against free atoms moved by at most 0.09 eV (2%). Heaped less flat moved by at most 0.11 eV (10% of its mean size), but for one case whose new search missed the lowest heap, by 2.0 eV.", "energies_eV": {"heaped less flat, for the whole cluster (positive if flat is lower)": {"r²SCAN+rVV10": 0.53, "PBEsol": 0.53, "rev-vdW-DF2": 0.29, "HSE06+D3(BJ)": 0.49}, "binding per atom, against lone adatoms": {"r²SCAN+rVV10": 0.11, "PBEsol": 0.14, "rev-vdW-DF2": 0.11, "HSE06+D3(BJ)": 0.15}, "binding of the last atom, against a lone adatom": {"r²SCAN+rVV10": 0.22, "PBEsol": 0.28, "rev-vdW-DF2": 0.23, "HSE06+D3(BJ)": 0.29}, "energy per atom over the bulk metal": {"r²SCAN+rVV10": 1.89, "PBEsol": 1.77, "rev-vdW-DF2": 1.66}, "binding per atom, against free atoms": {"r²SCAN+rVV10": 2.24, "PBEsol": 2.3, "rev-vdW-DF2": 1.93, "HSE06+D3(BJ)": 1.9}}, "agreement_on_the_sign": {"heaped less flat, for the whole cluster (positive if flat is lower)": "all 4 methods agree", "binding per atom, against lone adatoms": "all 4 methods agree"}, "structures_in_r²SCAN+rVV10": {"surface_cell_ang": [[14.74, 0.0], [7.37, 12.76]], "flat": {"shape": "a line", "raised_atoms": 0, "distances_between_neighbours_ang": [2.37], "each_atom's_nearest_in_the_slab_ang": ["Se 2.36, Se 2.42", "Se 2.44, Se 2.49, Se 2.49, Pt 2.67"], "heights_over_the_clean_slab's_highest_atom_but_H_ang": [1.44, 1.33], "largest_move_of_a_slab_atom_but_H_ang": 0.2, "bader_charge_e": 0.57, "atoms'_Hirshfeld_moments_muB": [0.0, 0.0], "moment_of_the_cell_muB": 0.0, "highest_filled_and_lowest_empty_level_on_the_mesh_from_the_vacuum_eV": [-4.55, -4.5], "binding_within_the_cluster_lifted_off_and_frozen_eV": 2.13, "binding_of_that_frozen_cluster_to_the_slab_eV": 2.36, "distance_to_its_periodic_image_ang": 12.5, "atoms_from_its_middle_ang": ["Cu 1.12 -0.37 0.06", "Cu -1.12 0.37 -0.06"], "nearest_slab_atoms_ang": ["Se 2.54 -1.72 -1.25", "Se 0.67 1.59 -1.29", "Se -1.19 -1.71 -1.32", "Se -2.95 1.51 -1.31", "Pt -1.14 0.45 -2.73", "Pt 2.55 0.45 -2.60"]}, "heaped": {"shape": "a line", "raised_atoms": 1, "distances_between_neighbours_ang": [2.22], "each_atom's_nearest_in_the_slab_ang": ["Se 4.08", "Se 2.49, Se 2.50, Se 2.50, Pt 2.65"], "heights_over_the_clean_slab's_highest_atom_but_H_ang": [3.53, 1.31], "largest_move_of_a_slab_atom_but_H_ang": 0.05, "bader_charge_e": 0.2, "atoms'_Hirshfeld_moments_muB": [0.0, 0.0], "moment_of_the_cell_muB": 0.0, "highest_filled_and_lowest_empty_level_on_the_mesh_from_the_vacuum_eV": [-5.03, -4.33], "binding_within_the_cluster_lifted_off_and_frozen_eV": 2.25, "binding_of_that_frozen_cluster_to_the_slab_eV": 1.7, "distance_to_its_periodic_image_ang": 14.7, "atoms_from_its_middle_ang": ["Cu 0.02 -0.01 1.11", "Cu -0.02 0.01 -1.11"], "nearest_slab_atoms_ang": ["Se -1.88 1.08 -2.37", "Se 1.84 1.08 -2.37", "Se -0.02 -2.14 -2.38", "Pt -0.02 0.01 -3.76"]}}, "states_in_HSE06+D3(BJ)": {"flat": {"moment_of_the_cell_muB": 0.0, "highest_filled_and_lowest_empty_level_on_the_mesh_from_the_vacuum_eV": [-4.46, -4.24]}, "heaped": {"moment_of_the_cell_muB": 0.0, "highest_filled_and_lowest_empty_level_on_the_mesh_from_the_vacuum_eV": [-4.99, -4.13]}, "clean slab": {"band_edges_from_the_vacuum_on_a_3x3_mesh_through_Gamma_eV": [-6.08, -4.12]}, "D3's_part_of_heaped_less_flat_which_can_jump_with_coordination_eV": 0.24}, "lone_adatom": {"binding_against_the_free_atom_eV": {"r²SCAN+rVV10": 2.13, "PBEsol": 2.16, "rev-vdW-DF2": 1.82, "HSE06+D3(BJ)": 1.76}, "in_r²SCAN+rVV10": {"each_atom's_nearest_in_the_slab_ang": ["Se 2.39, Se 2.40, Se 2.40"], "heights_over_the_clean_slab's_highest_atom_but_H_ang": [1.22], "largest_move_of_a_slab_atom_but_H_ang": 0.08, "bader_charge_e": 0.4, "atoms'_Hirshfeld_moments_muB": [0.0], "moment_of_the_cell_muB": 0.5, "work_function_eV": 4.54}}, "free_atom's_unpaired_electrons": {"r²SCAN+rVV10": 1.0, "PBEsol": 1.0, "rev-vdW-DF2": 1.0, "HSE06+D3(BJ)": 1.0}, "bulk_metal_cohesive_energy_eV": {"r²SCAN+rVV10": 4.14, "PBEsol": 4.08, "rev-vdW-DF2": 3.6}, "clean_slab_in_r²SCAN+rVV10": {"band_edges_from_the_vacuum_on_a_3x3_mesh_through_Gamma_eV": [-5.95, -4.36]}, "run_times": ["relaxations with a learned potential, and not DFT, 6 runs (49 to 50 atoms): 1 to 11 s each on one shared H100.", "search for a cluster's structures on the learned potential PET-MAD-S v1.6.0, 2 runs (49 to 50 atoms): 97 to 332 s each on 8 vCPUs (AMD EPYC).", "search for a cluster's structures on the learned potential PET-OMat-S v1.0.0, 2 runs (49 to 50 atoms): 100 to 151 s each on 8 vCPUs (AMD EPYC).", "r²SCAN+rVV10 points of a first look at a cluster, in the DFT code, 9 runs (49 to 50 atoms): 124 to 412 s each on 8 vCPUs (AMD EPYC, AMD EPYC 9755, Intel Xeon).", "r²SCAN+rVV10 points of a first look at a cluster (first steps chosen on PET-MAD-S v1.6.0, corrected to them), in the DFT code, 6 runs (49 to 50 atoms): 156 to 439 s each on 8 vCPUs (AMD EPYC, Intel Xeon).", "r²SCAN+rVV10 points of a first look at a cluster (first steps chosen on PET-OMat-S v1.0.0, corrected to them), in the DFT code, 4 runs (49 to 50 atoms): 196 to 371 s each on 8 vCPUs (AMD EPYC, AMD EPYC 9755, Intel Xeon).", "r²SCAN+rVV10 points that relax a cluster, in the DFT code, 5 runs (49 to 50 atoms): 73 to 1,142 s each on 8 vCPUs (AMD EPYC, Intel Xeon).", "r²SCAN+rVV10 points that relax a cluster (first steps chosen on PET-MAD-S v1.6.0, corrected to them), in the DFT code, 2 runs (49 to 50 atoms): 57 to 320 s each on 8 vCPUs (Intel Xeon).", "r²SCAN+rVV10 points that relax a cluster (first steps chosen on PET-OMat-S v1.0.0, corrected to them), in the DFT code, 2 runs (49 to 50 atoms): 133 to 368 s each on 8 vCPUs (AMD EPYC, Intel Xeon).", "r²SCAN+rVV10 points that relax a cluster, with the search for lower states, in the DFT code (50 atoms): 1,327 s on 16 vCPUs (Intel Xeon).", "r²SCAN+rVV10 points that relax a cluster, with the search for lower states (first steps chosen on PET-OMat-S v1.0.0, corrected to them), in the DFT code, 2 runs (50 atoms): 909 to 1,397 s each on 16 vCPUs (AMD EPYC 9755, Intel Xeon).", "PBEsol points that relax a cluster, with the search for lower states (first steps chosen on PET-OMat-S v1.0.0, corrected to them), in the DFT code, 2 runs (50 atoms): 439 to 444 s each on 16 vCPUs (Intel Xeon).", "rev-vdW-DF2 points that relax a cluster, with the search for lower states (first steps chosen on PET-OMat-S v1.0.0, corrected to them), in the DFT code, 2 runs (50 atoms): 252 to 264 s each on 16 vCPUs (AMD EPYC, Intel Xeon).", "HSE06+D3(BJ) single point of a cluster on its slab, with the search for lower states, in the DFT code, 3 runs (49 to 50 atoms): 2,477 to 3,537 s each on 32 vCPUs (AMD EPYC 9755, Intel Xeon).", "r²SCAN+rVV10 single points of a cluster lifted off its slab, with the search for lower states, in the DFT code, 2 runs (2 atoms): 88 to 99 s each on 8 vCPUs (Intel Xeon).", "r²SCAN+rVV10 scan of a sheet's lattice constant in the DFT code (3 atoms): 21 s on 8 vCPUs (AMD EPYC).", "r²SCAN+rVV10 relaxation of a clean slab (48 atoms): 205 s on 16 vCPUs (AMD EPYC).", "test of whether clusters break a slab's bonds, on the learned potential PET-MAD-S v1.6.0 (52 atoms): 82 s on 4 vCPUs (Intel Xeon).", "test of whether clusters break a slab's bonds, on the learned potential PET-OMat-S v1.0.0 (52 atoms): 71 s on 4 vCPUs (Intel Xeon).", "drawing of a cluster's random starts, 14 runs (49 to 54 atoms): 2 to 3 s each on 4 vCPUs (AMD EPYC).", "r²SCAN+rVV10 points that relax a cluster, with the search for lower states (first steps chosen on PET-MAD-S v1.6.0, corrected to them), in the DFT code (49 atoms): 514 s on 16 vCPUs (AMD EPYC).", "PBEsol scan of a sheet's lattice constant in the DFT code (3 atoms): 13 s on 8 vCPUs (AMD EPYC).", "PBEsol relaxation of a clean slab, 2 runs (48 atoms): 14 to 170 s each on 16 vCPUs (AMD EPYC, Intel Xeon).", "PBEsol points that relax a cluster, with the search for lower states (first steps chosen on PET-MAD-S v1.6.0, corrected to them), in the DFT code (49 atoms): 187 s on 16 vCPUs (AMD EPYC).", "rev-vdW-DF2 scan of a sheet's lattice constant in the DFT code (3 atoms): 20 s on 8 vCPUs (AMD EPYC).", "rev-vdW-DF2 relaxation of a clean slab, 2 runs (48 atoms): 17 to 191 s each on 16 vCPUs (AMD EPYC, Intel Xeon).", "rev-vdW-DF2 points that relax a cluster, with the search for lower states (first steps chosen on PET-MAD-S v1.6.0, corrected to them), in the DFT code (49 atoms): 268 s on 16 vCPUs (Intel Xeon).", "r²SCAN+rVV10 single point of a clean slab, with the search for lower states, in the DFT code (48 atoms): 186 s on 16 vCPUs (AMD EPYC).", "r²SCAN+rVV10 states of a free atom in the DFT code (1 atoms): 40 s on 8 vCPUs (AMD EPYC).", "r²SCAN+rVV10 relaxation of a bulk metal in the DFT code (1 atoms): 10 s on 8 vCPUs (AMD EPYC).", "r²SCAN+rVV10 single point of a clean slab, for its band edges, in the DFT code (48 atoms): 9 s on one H200.", "PBEsol single point of a clean slab, with the search for lower states, in the DFT code (48 atoms): 60 s on 16 vCPUs (AMD EPYC).", "PBEsol states of a free atom in the DFT code (1 atoms): 11 s on 8 vCPUs (AMD EPYC).", "PBEsol relaxation of a bulk metal in the DFT code (1 atoms): 7 s on 8 vCPUs (AMD EPYC).", "rev-vdW-DF2 single point of a clean slab, with the search for lower states, in the DFT code (48 atoms): 66 s on 16 vCPUs (AMD EPYC).", "rev-vdW-DF2 states of a free atom in the DFT code (1 atoms): 23 s on 8 vCPUs (AMD EPYC).", "rev-vdW-DF2 relaxation of a bulk metal in the DFT code (1 atoms): 8 s on 8 vCPUs (AMD EPYC).", "HSE06+D3(BJ) single point of a clean slab, with the search for lower states, in the DFT code (48 atoms): 43 s on one H200.", "HSE06+D3(BJ) states of a free atom in the DFT code (1 atoms): 22 s on 8 vCPUs (AMD EPYC).", "HSE06+D3(BJ) single point of a clean slab, for its band edges, in the DFT code (48 atoms): 16 s on one H200."]}